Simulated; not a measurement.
{"formula": "Ta2PtTe7", "space_group": "C2/m", "property": "plasma frequency and Fermi velocity", "method": {"name": "r²SCAN+rVV10", "program": "The DFT code and BoltzTraP2 26.3.1", "known_error": "In our tests on 28 metals, its plasma frequencies missed the measured ones by 13% in the median and were mostly too high, most of all in the magnets Fe and FeSn, at 1.7 and 2.6 times the measured."}, "notes": ["BoltzTraP2 interpolated the bands from 6848 irreducible k-points. The sums over the Fermi surface are at 300 K, without spin–orbit coupling. The plasma frequency is Drude's, unscreened. All electrons are taken to have one mean free path λ, which isn't calculated. Correlations that make electrons heavier are left out."], "caution": "Some of these results are doubtful; see the notes after them.", "structure": {"cell": {"a": 15.624, "b": 3.766, "c": 20.128, "beta": 110.53}, "sites": [["Pt", "4i", 0.1897, 0, 0.2029], ["Ta", "4i", 0.2693, 0, 0.9052], ["Ta", "4i", 0.3503, 0, 0.6054], ["Te", "4i", 0.0245, 0, 0.4155], ["Te", "4i", 0.0689, 0, 0.2861], ["Te", "4i", 0.1463, 0, 0.9852], ["Te", "4i", 0.2384, 0, 0.6975], ["Te", "4i", 0.2964, 0, 0.448], ["Te", "4i", 0.3501, 0, 0.1775], ["Te", "4i", 0.4248, 0, 0.8772]], "relaxed_in": "r²SCAN+rVV10", "starting_structure": "a guess, made by putting other elements into another crystal's structure, and relaxing or resizing it with learned potentials"}, "values": {"plasma_frequency_eV": 1.21, "rms_fermi_velocity_1e5_m_per_s": 2.97, "resistivity_times_mean_free_path_1e-16_ohm_m2": 117, "lowest_plasma_frequency_eV": 0.56, "highest_plasma_frequency_eV": 1.8, "resistivity_times_mean_free_path_along_best_axis_1e-16_ohm_m2": 57.9, "resistivity_times_mean_free_path_along_worst_axis_1e-16_ohm_m2": 354}, "ground_state": {"method": "r²SCAN+rVV10", "program": "dft", "energy_above_hull_meV_per_atom": 8, "magnetic_order": "none"}, "notes_on_the_results": {"notes": ["The plasma frequency is 1.80 eV along b, 0.92 at 3° from a and 0.56 at 3° from the normal to the ab plane, with a root mean square of 1.21. On their own k-mesh, these sums have 0.18 states per eV and atom at the Fermi level.", "The resistivity times λ is 57.9 × 10⁻¹⁶ Ω m² along b, 178 along a and 354 normal to the ab plane, with a harmonic mean of 117.", "In this method it has few carriers, whose number rests on a slight overlap of the bands, so these figures are only rough."]}, "run_times": {"this_property": ["r²SCAN+rVV10 single point with band energies, 20 runs (20 atoms, 96 k-points): from 38 s (bands at 43 k-points) to 4.1 min (bands at 856 k-points) on 16 vCPUs, summing to 36 min.", "BoltzTraP2, band interpolation and Boltzmann transport, 5 runs (20 atoms, 7 bands): from 2 s (43 irreducible k-points) to 22 s (2,308 irreducible k-points) on 4 vCPUs (Intel Xeon), summing to 33 s.", "BoltzTraP2, band interpolation and Boltzmann transport (20 atoms, 7 bands, 6,848 irreducible k-points): 1.9 min on 32 vCPUs (AMD EPYC).", "Together these used 11 vCPU-hours."]}}